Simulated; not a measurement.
{"series": "Diffusion of Mg along the Σ7 (321)[-111] symmetric tilt boundary of metals", "what_changes": "the host", "about": "These values are gathered from the members' own records, and the series may have further members that aren't given here. A pair of members is compared in the methods that have both. The methods disagree on it if two put it in opposite orders, each by more than any stated margin, and it's otherwise too close to tell if one is within that margin. Signs are counted likewise. A percentage is null where the mean size is within the margin. Agreement between methods doesn't show that they're right.", "quantities": [{"quantity": "activation energy in the easiest direction, in eV", "methods_and_checks": ["r²SCAN forms and saddles in the DFT code, from a learned potential's search, with the other methods as single points on those structures, scaled to their own lattices. They're at 0 K, with one defect in a small periodic cell. Each activation energy counts from the lowest state in its own cell, so a boundary that binds the mover can have a higher one than the crystal and still carry more. H, B, C, N and O were made to travel only as interstitials. This sort missed its lab check, of activation energies in metals. Differences between guests in one metal were off by 0.41 eV, or 148% of their measured size. Differences between metals' self-diffusion were off by 0.50 eV, or 54% of their measured size. Most guests' measurements are of the triple product, which includes segregation, and were compared with the route's top over the guest in the perfect crystal. The median of three of our higher-energy boundaries stood for a polycrystal. Each was taken in its easiest direction, though a real polycrystal needs the harder ones too."], "members": [{"member": "Al (fcc)", "r²SCAN": 1.24, "PBEsol": 1.17, "RPBE": 1.09}, {"member": "Cu (fcc)", "r²SCAN": 1.42, "PBEsol": 1.48, "RPBE": 1.25}, {"member": "Mo (bcc)", "r²SCAN": 2.46, "PBEsol": 2.49, "RPBE": 2.43}, {"member": "Rh (fcc)", "r²SCAN": 1.79, "PBEsol": 1.85, "RPBE": 1.62}, {"member": "Ir (fcc)", "r²SCAN": 2.73, "PBEsol": 2.79, "RPBE": 2.47}], "agreement": {"margin": 0.05, "all methods": {"on_each_member's_sign": {"agree": 5, "disagree": 0}, "on_each_pair's_order": {"agree": 9, "disagree": 0, "too_close_to_tell": 1}}, "PBEsol against r²SCAN": {"on_each_member's_sign": {"agree": 5, "disagree": 0}, "on_each_pair's_order": {"agree": 10, "disagree": 0}, "mean_difference": 0.028, "mean_absolute_difference_as_percent_of_the_mean_size": 2.9, "mean_absolute_difference_in_changes_between_members_as_percent_of_their_mean_size": 7.2}, "RPBE against r²SCAN": {"on_each_member's_sign": {"agree": 5, "disagree": 0}, "on_each_pair's_order": {"agree": 9, "disagree": 0, "too_close_to_tell": 1}, "mean_difference": -0.156, "mean_absolute_difference_as_percent_of_the_mean_size": 8.1, "mean_absolute_difference_in_changes_between_members_as_percent_of_their_mean_size": 11.9}}}, {"quantity": "segregation energy of the lowest state, in eV (negative where it's bound)", "methods_and_checks": ["r²SCAN forms and saddles in the DFT code, from a learned potential's search, with the other methods as single points on those structures, scaled to their own lattices. They're at 0 K, with one defect in a small periodic cell. Each activation energy counts from the lowest state in its own cell, so a boundary that binds the mover can have a higher one than the crystal and still carry more. H, B, C, N and O were made to travel only as interstitials. This sort missed its lab check, of activation energies in metals. Differences between guests in one metal were off by 0.41 eV, or 148% of their measured size. Differences between metals' self-diffusion were off by 0.50 eV, or 54% of their measured size. Most guests' measurements are of the triple product, which includes segregation, and were compared with the route's top over the guest in the perfect crystal. The median of three of our higher-energy boundaries stood for a polycrystal. Each was taken in its easiest direction, though a real polycrystal needs the harder ones too."], "members": [{"member": "Al (fcc)", "r²SCAN": -0.39, "PBEsol": -0.32, "RPBE": -0.33}, {"member": "Cu (fcc)", "r²SCAN": -0.65, "PBEsol": -0.68, "RPBE": -0.56}, {"member": "Mo (bcc)", "r²SCAN": -0.5, "PBEsol": -0.48, "RPBE": -0.51}, {"member": "Rh (fcc)", "r²SCAN": -0.18, "PBEsol": -0.21, "RPBE": -0.18}, {"member": "Ir (fcc)", "r²SCAN": -0.17, "PBEsol": -0.19, "RPBE": -0.19}], "agreement": {"margin": 0.05, "all methods": {"on_each_member's_sign": {"agree": 5, "disagree": 0}, "on_each_pair's_order": {"agree": 8, "disagree": 0, "too_close_to_tell": 2}}, "PBEsol against r²SCAN": {"on_each_member's_sign": {"agree": 5, "disagree": 0}, "on_each_pair's_order": {"agree": 9, "disagree": 0, "too_close_to_tell": 1}, "mean_difference": 0.002, "mean_absolute_difference_as_percent_of_the_mean_size": 9.0, "mean_absolute_difference_in_changes_between_members_as_percent_of_their_mean_size": 19.5}, "RPBE against r²SCAN": {"on_each_member's_sign": {"agree": 5, "disagree": 0}, "on_each_pair's_order": {"agree": 8, "disagree": 0, "too_close_to_tell": 2}, "mean_difference": 0.024, "mean_absolute_difference_as_percent_of_the_mean_size": 9.5, "mean_absolute_difference_in_changes_between_members_as_percent_of_their_mean_size": 22.7}}}, {"quantity": "activation energy in the easiest direction less the perfect crystal's, in eV", "methods_and_checks": ["r²SCAN forms and saddles in the DFT code, from a learned potential's search, with the other methods as single points on those structures, scaled to their own lattices. They're at 0 K, with one defect in a small periodic cell. Each activation energy counts from the lowest state in its own cell, so a boundary that binds the mover can have a higher one than the crystal and still carry more. H, B, C, N and O were made to travel only as interstitials. This sort missed its lab check, of activation energies in metals. Differences between guests in one metal were off by 0.41 eV, or 148% of their measured size. Differences between metals' self-diffusion were off by 0.50 eV, or 54% of their measured size. Most guests' measurements are of the triple product, which includes segregation, and were compared with the route's top over the guest in the perfect crystal. The median of three of our higher-energy boundaries stood for a polycrystal. Each was taken in its easiest direction, though a real polycrystal needs the harder ones too."], "members": [{"member": "Al (fcc)", "r²SCAN": -0.2, "PBEsol": -0.16, "RPBE": -0.09}, {"member": "Cu (fcc)", "r²SCAN": -0.37, "PBEsol": -0.4, "RPBE": -0.3}, {"member": "Mo (bcc)", "r²SCAN": -1.86, "PBEsol": -1.65, "RPBE": -1.44}, {"member": "Rh (fcc)", "r²SCAN": -1.8, "PBEsol": -2.07, "RPBE": -1.7}, {"member": "Ir (fcc)", "r²SCAN": -1.52, "PBEsol": -1.8, "RPBE": -1.49}], "agreement": {"margin": 0.05, "all methods": {"on_each_member's_sign": {"agree": 5, "disagree": 0}, "on_each_pair's_order": {"agree": 8, "disagree": 2}}, "PBEsol against r²SCAN": {"on_each_member's_sign": {"agree": 5, "disagree": 0}, "on_each_pair's_order": {"agree": 8, "disagree": 2}, "mean_difference": -0.066, "mean_absolute_difference_as_percent_of_the_mean_size": 14.4, "mean_absolute_difference_in_changes_between_members_as_percent_of_their_mean_size": 27.2}, "RPBE against r²SCAN": {"on_each_member's_sign": {"agree": 5, "disagree": 0}, "on_each_pair's_order": {"agree": 8, "disagree": 1, "too_close_to_tell": 1}, "mean_difference": 0.146, "mean_absolute_difference_as_percent_of_the_mean_size": 12.7, "mean_absolute_difference_in_changes_between_members_as_percent_of_their_mean_size": 17.3}}}, {"quantity": "activation energy of that mover's dilute flux in the easiest direction less the perfect crystal's, in eV (with the segregation energy counted)", "methods_and_checks": ["r²SCAN forms and saddles in the DFT code, from a learned potential's search, with the other methods as single points on those structures, scaled to their own lattices. They're at 0 K, with one defect in a small periodic cell. Each activation energy counts from the lowest state in its own cell, so a boundary that binds the mover can have a higher one than the crystal and still carry more. H, B, C, N and O were made to travel only as interstitials. This sort missed its lab check, of activation energies in metals. Differences between guests in one metal were off by 0.41 eV, or 148% of their measured size. Differences between metals' self-diffusion were off by 0.50 eV, or 54% of their measured size. Most guests' measurements are of the triple product, which includes segregation, and were compared with the route's top over the guest in the perfect crystal. The median of three of our higher-energy boundaries stood for a polycrystal. Each was taken in its easiest direction, though a real polycrystal needs the harder ones too."], "members": [{"member": "Al (fcc)", "r²SCAN": -0.59, "PBEsol": -0.48, "RPBE": -0.42}, {"member": "Cu (fcc)", "r²SCAN": -1.02, "PBEsol": -1.08, "RPBE": -0.86}, {"member": "Mo (bcc)", "r²SCAN": -2.36, "PBEsol": -2.14, "RPBE": -1.94}, {"member": "Rh (fcc)", "r²SCAN": -1.98, "PBEsol": -2.27, "RPBE": -1.88}, {"member": "Ir (fcc)", "r²SCAN": -1.69, "PBEsol": -1.99, "RPBE": -1.69}], "agreement": {"margin": 0.05, "all methods": {"on_each_member's_sign": {"agree": 5, "disagree": 0}, "on_each_pair's_order": {"agree": 9, "disagree": 1}}, "PBEsol against r²SCAN": {"on_each_member's_sign": {"agree": 5, "disagree": 0}, "on_each_pair's_order": {"agree": 9, "disagree": 1}, "mean_difference": -0.064, "mean_absolute_difference_as_percent_of_the_mean_size": 12.8, "mean_absolute_difference_in_changes_between_members_as_percent_of_their_mean_size": 32.0}, "RPBE against r²SCAN": {"on_each_member's_sign": {"agree": 5, "disagree": 0}, "on_each_pair's_order": {"agree": 10, "disagree": 0}, "mean_difference": 0.17, "mean_absolute_difference_as_percent_of_the_mean_size": 11.1, "mean_absolute_difference_in_changes_between_members_as_percent_of_their_mean_size": 20.2}}}]}